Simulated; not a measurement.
{"formula": "SrMnGe", "space_group": "P4/nmm", "property": "effective masses", "method": {"name": "r²SCAN+rVV10 without spin–orbit coupling or phonons, as the bare bands' conductivity masses, averaged over each edge's carriers at 300 K", "program": "The DFT code and BoltzTraP2 26.3.1", "known_error": "Our tests don't cover masses that fail their checks, or that are from a gap under 0.1 eV."}, "notes": ["Carrier masses, by BoltzTraP2 on the DFT code's bands in r²SCAN+rVV10 without spin–orbit coupling, whose gap is 0.07 eV. They are averaged over the carriers in all of a band edge's valleys at 300 K, with one relaxation time. The figures in these notes are only a guide, and aren't given as values.", "The remaining notes are on the crystal's structure and ground state.", "A crystal with this formula and space group has been made, but this one began from another, predicted structure, and needn't have the same arrangement of atoms.", "r²SCAN+rVV10 can choose the wrong magnetic order, or give one to a crystal that really has none."], "caution": "Some of these results are doubtful; see the notes after them.", "structure": {"origin_choice": 2, "cell": {"a": 4.378, "c": 7.426}, "sites": [["Sr", "2c", 0.25, 0.25, 0.3306], ["Mn", "2a", 0.75, 0.25, 0], ["Ge", "2c", 0.25, 0.25, 0.7976]], "relaxed_in": "r²SCAN+rVV10", "starting_structure": "a guess, made by putting other elements into a structure that a learned potential had relaxed, and scaling its cell"}, "values": {"electron_mass_mₑ": null, "hole_mass_mₑ": null}, "ground_state": {"method": "r²SCAN+rVV10", "program": "dft", "energy_above_hull_meV_per_atom": 0, "magnetic_order": "antiferromagnetic"}, "notes_on_the_results": {"notes": ["Electrons: 0.34 mₑ in the ab plane and 1.73 along c, with a harmonic mean of 0.47. Their density-of-states mass, with all bands and valleys, is 0.54 mₑ. At the edge's own wavevector, the next band of its spin lies 0.29 eV higher. Among the states within 0.1 eV of the edge, that vertical distance falls to zero.", "Holes: 0.23 mₑ in the ab plane and 14.6 along c, with a harmonic mean of 0.35. Their density-of-states mass, with all bands and valleys, is 1.25 mₑ. Two bands of one spin meet at the edge.", "The magnetic cell is twice as large as the crystal's primitive cell. That folds the bands, so the next band can be the same one, brought from another wavevector.", "With a gap under 0.1 eV the masses are unsure, since a slight error in the levels could close it, or change a light mass greatly.", "The remaining notes are on the crystal's structure and ground state.", "The crystal's relaxation moved far from the starting structure.", "The crystal's strongest bonds, judged by their lengths, formed layers before its relaxation, and now form a three-dimensional network.", "Calculated moments can open a gap as narrow as this crystal's in one that is really a metal, as r²SCAN's do in TaSe₂, though a real gap may also be wider."]}, "run_times": {"this_property": ["r²SCAN+rVV10 single point with band energies, 7 runs (12 atoms, 324 k-points, spin-polarised): from 12 s (bands at 30 k-points) to 47 s (bands at 245 k-points) on 16 vCPUs (AMD EPYC), summing to 3.5 min.", "BoltzTraP2, band interpolation and Boltzmann transport (12 atoms, 16 bands, 480 irreducible k-points): 12 s on 4 vCPUs (Intel Xeon).", "Together these used 56 vCPU-minutes."]}}